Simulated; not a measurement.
{"formula": "Ba3AgSbO6", "space_group": "R-3c", "property": "Bader charges", "method": {"name": "r²SCAN, with Bader's analysis of the density", "program": "our DFT code", "known_error": "In our tests on over 100 crystals, our DFT code's and VASP's mean charges of an element differed by 0.01 e in the median, and by about 0.3 e at most, in perchlorates, where our DFT code's match a calculation with all the electrons."}, "notes": ["A Bader charge is not an oxidation state: in a salt it's usually smaller, and in an alloy it also counts how the atoms share the space.", "Our own script averages the atoms' charges, and gives any maximum of the density on a bond between two like atoms of a non-metal or metalloid to those atoms.", "The values leave out spin–orbit coupling.", "The remaining notes are on the crystal's structure and ground state.", "r²SCAN puts Cu's and Ag's filled d levels too high, so such a compound's gap is typically 0.8 to 1.5 eV too narrow, and can close."], "values": {"mean_charges_e": {"Ag": 0.53, "Ba": 1.56, "Sb": 2.93, "O": -1.36}, "mean_basin_volumes_Å3": {"Ag": 20.5, "Ba": 23.7, "Sb": 9.0, "O": 14.1}}, "structure": {"cell": {"a": 10.209, "c": 12.312}, "sites": [["Ag", "6a", 0, 0, 0.25], ["Ba", "18e", 0.3474, 0, 0.25], ["Sb", "6b", 0, 0, 0], ["O", "36f", 0.0161, 0.1686, 0.4051]], "relaxed_in": "r²SCAN", "starting_structure": "a guess, made by putting other elements into another crystal's structure, and relaxing or resizing it with learned potentials"}, "ground_state": {"method": "r²SCAN", "program": "our DFT code", "energy_above_hull_meV_per_atom": 0, "magnetic_order": "none"}, "run_times": {"this_property": ["Our DFT code, r²SCAN single point with Bader charges (22 atoms, 108 k-points): 33 s on 4 vCPUs (AMD EPYC)."]}}